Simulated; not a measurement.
{"series": "Ordered monolayers: R–C≡CH → RCC* + ½ H₂; bare Cu(111); 3.64 molecules per nm²", "what_changes": "the tail", "about": "These values are gathered from the members' own records, and the series may have further members that aren't given here. A pair of members is compared in the methods that have both. The methods disagree on it if two put it in opposite orders, each by more than any stated margin, and it's otherwise too close to tell if one is within that margin. Signs are counted likewise. A percentage is null where the mean size is within the margin. Agreement between methods doesn't show that they're right.", "quantities": [{"quantity": "the energy of the equation, per molecule, in eV", "methods_and_checks": ["Plane-wave PAW DFT in VASP 6.6.1, at 0 K with no vibrations. rev-vdW-DF2 relaxed the structures, and r²SCAN+rVV10, optB88-vdW and BEEF-vdW are single points on those. These calculations missed our marks against measured monolayers, as their changes of work function are off by 69 to 87%, mostly too negative, and their energies are unchecked. A second, harder search of 55 random layers found a packing over 0.1 eV lower for 3 of them, by up to 0.3 eV (16%). It moved their changes of work function, which depend strongly on the packing, by about 0.14 eV (12%) on average, and by up to 1.6 eV."], "members": [{"member": "R = butyl", "rev-vdW-DF2": -0.98, "r²SCAN+rVV10": -1.27, "optB88-vdW": -1.05, "BEEF-vdW": -0.5}, {"member": "R = phenyl", "rev-vdW-DF2": -1.04, "r²SCAN+rVV10": -1.33, "optB88-vdW": -1.11, "BEEF-vdW": -0.63}, {"member": "R = octyl", "rev-vdW-DF2": -1.31, "r²SCAN+rVV10": -1.6, "optB88-vdW": -1.52, "BEEF-vdW": -0.75}, {"member": "R = 1H,1H,2H,2H-perfluorodecyl", "rev-vdW-DF2": -1.3, "r²SCAN+rVV10": -1.83, "optB88-vdW": -1.77, "BEEF-vdW": -1.06}, {"member": "R = dodecyl", "rev-vdW-DF2": -1.65, "r²SCAN+rVV10": -1.97, "optB88-vdW": -2.0, "BEEF-vdW": -0.98}, {"member": "R = octadecyl", "rev-vdW-DF2": -2.18, "r²SCAN+rVV10": -2.48, "optB88-vdW": -2.74, "BEEF-vdW": -1.46}], "agreement": {"margin": 0.1, "all methods": {"on_each_member's_sign": {"agree": 6, "disagree": 0}, "on_each_pair's_order": {"agree": 12, "disagree": 0, "too_close_to_tell": 3}}, "r²SCAN+rVV10 against rev-vdW-DF2": {"on_each_member's_sign": {"agree": 6, "disagree": 0}, "on_each_pair's_order": {"agree": 13, "disagree": 0, "too_close_to_tell": 2}, "mean_difference": -0.337, "mean_absolute_difference_as_percent_of_the_mean_size": 23.9, "mean_absolute_difference_in_changes_between_members_as_percent_of_their_mean_size": 16.6}, "optB88-vdW against rev-vdW-DF2": {"on_each_member's_sign": {"agree": 6, "disagree": 0}, "on_each_pair's_order": {"agree": 13, "disagree": 0, "too_close_to_tell": 2}, "mean_difference": -0.288, "mean_absolute_difference_as_percent_of_the_mean_size": 20.4, "mean_absolute_difference_in_changes_between_members_as_percent_of_their_mean_size": 48.3}, "BEEF-vdW against rev-vdW-DF2": {"on_each_member's_sign": {"agree": 6, "disagree": 0}, "on_each_pair's_order": {"agree": 12, "disagree": 0, "too_close_to_tell": 3}, "mean_difference": 0.513, "mean_absolute_difference_as_percent_of_the_mean_size": 36.4, "mean_absolute_difference_in_changes_between_members_as_percent_of_their_mean_size": 41.6}}}, {"quantity": "the change of work function, in eV", "methods_and_checks": ["Plane-wave PAW DFT in VASP 6.6.1, at 0 K with no vibrations. rev-vdW-DF2 relaxed the structures, and r²SCAN+rVV10, optB88-vdW and BEEF-vdW are single points on those. These calculations missed our marks against measured monolayers, as their changes of work function are off by 69 to 87%, mostly too negative, and their energies are unchecked. A second, harder search of 55 random layers found a packing over 0.1 eV lower for 3 of them, by up to 0.3 eV (16%). It moved their changes of work function, which depend strongly on the packing, by about 0.14 eV (12%) on average, and by up to 1.6 eV."], "members": [{"member": "R = butyl", "rev-vdW-DF2": -1.77, "r²SCAN+rVV10": -1.85, "optB88-vdW": -1.72, "BEEF-vdW": -1.64}, {"member": "R = phenyl", "rev-vdW-DF2": -1.57, "r²SCAN+rVV10": -1.64, "optB88-vdW": -1.5, "BEEF-vdW": -1.43}, {"member": "R = octyl", "rev-vdW-DF2": -1.75, "r²SCAN+rVV10": -1.83, "optB88-vdW": -1.68, "BEEF-vdW": -1.63}, {"member": "R = 1H,1H,2H,2H-perfluorodecyl", "rev-vdW-DF2": -0.11, "r²SCAN+rVV10": -0.16, "optB88-vdW": -0.06, "BEEF-vdW": 0.03}, {"member": "R = dodecyl", "rev-vdW-DF2": -1.73, "r²SCAN+rVV10": -1.81, "optB88-vdW": -1.7, "BEEF-vdW": -1.61}, {"member": "R = octadecyl", "rev-vdW-DF2": -1.78, "r²SCAN+rVV10": -1.85, "optB88-vdW": -1.69, "BEEF-vdW": -1.65}], "agreement": {"margin": 0.3, "all methods": {"on_each_member's_sign": {"agree": 5, "disagree": 0, "too_close_to_tell": 1}, "on_each_pair's_order": {"agree": 5, "disagree": 0, "too_close_to_tell": 10}}, "r²SCAN+rVV10 against rev-vdW-DF2": {"on_each_member's_sign": {"agree": 5, "disagree": 0, "too_close_to_tell": 1}, "on_each_pair's_order": {"agree": 5, "disagree": 0, "too_close_to_tell": 10}, "mean_difference": -0.0717, "mean_absolute_difference_as_percent_of_the_mean_size": 4.9, "mean_absolute_difference_in_changes_between_members_as_percent_of_their_mean_size": 2.1}, "optB88-vdW against rev-vdW-DF2": {"on_each_member's_sign": {"agree": 5, "disagree": 0, "too_close_to_tell": 1}, "on_each_pair's_order": {"agree": 5, "disagree": 0, "too_close_to_tell": 10}, "mean_difference": 0.06, "mean_absolute_difference_as_percent_of_the_mean_size": 4.1, "mean_absolute_difference_in_changes_between_members_as_percent_of_their_mean_size": 4.2}, "BEEF-vdW against rev-vdW-DF2": {"on_each_member's_sign": {"agree": 5, "disagree": 0, "too_close_to_tell": 1}, "on_each_pair's_order": {"agree": 5, "disagree": 0, "too_close_to_tell": 10}, "mean_difference": 0.13, "mean_absolute_difference_as_percent_of_the_mean_size": 9.0, "mean_absolute_difference_in_changes_between_members_as_percent_of_their_mean_size": 1.8}}}]}